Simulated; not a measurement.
{"formula": "Li3AuGa2", "space_group": "I4_1/amd", "property": "orbital make-up of the electronic states", "method": {"name": "r²SCAN, with Löwdin's projections of the states", "program": "our DFT code", "known_error": "In our tests on 61 crystals, our DFT code and VASP agreed within 0.05 eV on a centre and 1 point on a share nine times in ten, but another choice of orbitals often changes a share by 10 to 60% of itself, and typically moves a centre by 0.1 eV, or by 0.3 for an early metal's d and 0.7 for a metal's p."}, "notes": ["Our DFT code projects the states on free atoms' orbitals, made orthogonal by Löwdin's method, and our own script averages over energy, so counts and shares are approximate.", "A shell's centre is the mean energy of the middle 80% of its filled states, over all its element's atoms, and its marks are the means around their 10% and 90% points. Its count includes its share of the bonds, so a formally empty shell has one too.", "Energies are from the Fermi level, and states are counted down to −12 eV, or −17 for Ga 4s and Ga 4p. A shell may have gaps between its marks, so its centre is a mean and needn't be a level. Weight in a distant band can pull a mark far out, and the centre too.", "Densities of states are of both spins, and are converged to about 5%, except beside narrow peaks and in dips. Those at the Fermi level are averaged over about 0.1 eV, so beside a steep edge they take in its tail.", "The rest of the states lies in shells that aren't named, such as most elements' outer s, or in no orbital, as between the atoms. Most metals' empty p shells aren't projected on, so their neighbours' counts and shares take in part of that weight.", "These states are calculated without spin–orbit coupling, which would split Au 5d."], "structure": {"origin_choice": 2, "cell": {"a": 4.346, "c": 18.632}, "sites": [["Li", "4a", 0, 0.75, 0.125], ["Li", "8e", 0, 0.25, 0.2081], ["Au", "4b", 0, 0.25, 0.375], ["Ga", "8e", 0, 0.25, 0.042]], "relaxed_in": "r²SCAN", "starting_structure": "a guess, made by putting other elements into another crystal's structure, and relaxing or resizing it with learned potentials"}, "values": {"filled_shells": {"Au 5d": {"electrons_per_atom": 9.6, "centre_eV": -4.98, "lower_mark_eV": -5.7, "upper_mark_eV": -3.9}, "Ga 4s": {"electrons_per_atom": 1.3, "centre_eV": -6.44, "lower_mark_eV": -8.8, "upper_mark_eV": -1.9}, "Ga 4p": {"electrons_per_atom": 2.7, "centre_eV": -2.71, "lower_mark_eV": -6.4, "upper_mark_eV": -0.5}}, "states_at_the_fermi_level_per_eV_per_atom": 0.25, "mean_states_per_eV_per_atom_in_ranges_from_the_fermi_level": {"−1.5 to 0 eV": 0.3, "−0.3 to 0 eV": 0.25, "0 to 0.3 eV": 0.23, "0 to 1.5 eV": 0.18}, "shares_at_the_fermi_level_percent": {"Ga 4p": 70, "Au 5d": 6, "Ga 4s": 6, "the rest": 17}, "states_at_the_fermi_level_per_eV_per_atom_of_its_element": {"Au 5d": 0.092, "Ga 4s": 0.045, "Ga 4p": 0.52}}, "ground_state": {"method": "r²SCAN", "program": "our DFT code", "energy_above_hull_meV_per_atom": 0, "magnetic_order": "none"}, "notes_on_the_results": {"notes": ["Within 1.5 eV of the Fermi level the density of states, per eV and atom and averaged over about 0.1 eV, is highest (0.36) at −1.45 eV. It stays above half of that from −2.43 to +0.83 eV, which reaches beyond those 1.5 eV. Within 1.5 eV of the Fermi level it is lowest (0.11) at the upper end of that range."]}, "run_times": {"this_property": ["Our DFT code, r²SCAN single point with density of states (12 atoms, 9×9×9 k-mesh, 16×16×16 k-mesh for the density of states): 19 s on 16 vCPUs (AMD EPYC)."]}}